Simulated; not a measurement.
{"property": "how strain changes a point defect's energies", "host": "4H-SiC", "formula": "SiC", "defect": "O on a site of C paired with P on a site of C", "symbol": "O_C–P_C", "method": "Plane-wave PAW DFT, in a supercell of 160 sites with one k-point away from Γ, Gaussian smearing of 0.01 eV and no symmetry, at 0 K and without vibrations, dispersion or spin–orbit coupling. Each charge starts from its own lowest site, structure and spin, which a search of many sites, rebonded shapes and random moves had found in r²SCAN and HSE06, without strain and with an older build. HSE06 relaxed the atoms to 0.005 eV/Å without strain, and to 0.01 at each strain of the series. DD-r²SCAN and r²SCAN each moved the atoms again, without strain. Each method has its own lattice and elastic constants, and its cutoff's middle is 510 eV in HSE06, 570 eV in DD-r²SCAN and 570 eV in r²SCAN. DD-r²SCAN is a dielectric-dependent global hybrid on r²SCAN, whose 15.1% of exact exchange is the inverse of r²SCAN's optical permittivity. G₀W₀ gives only the slope of the host's gap, on r²SCAN's orbitals and lattice and among 6×6×2 k-points. Each relaxed cell was searched for lower electronic states. A strained one starts from the unstrained structure and magnetic order, so another form may come lower under strain. Dipoles come from the stress less the perfect supercell's, averaged over the defect's own symmetry. Charged formation energies have Kumagai and Oba's correction, with r²SCAN's static permittivity and its slope in the strain. Their dipoles take the band edge's own slope, in place of the program's estimated offset.", "known_error": "Against measurements, and as a share of their mean size, HSE06 missed the volumes of 12 dopants in Si, Ge, GaAs and diamond by 20% on average, the pressure shifts of 16 levels in Si, Ge, GaAs and InP by 19%, and the traceless dipoles of 6 defects in Si and diamond by 26%, with every clear sign right. Most of those levels' shifts are largely the band's own. No other host was checked, and so no oxide or nitride.", "definitions": "Strain and stress are positive in tension. The conventional cell's a lies along x and its b in the plane of x and y, and tensors are listed as xx, yy, zz, yz, xz and xy. The elastic dipole is minus the formation energy's slope in the strain, with the atoms' chemical potentials fixed. The relaxation volume is that energy's slope in the pressure, where 1 Å³ is 6.24 meV/GPa. It's the crystal's change of volume at a fixed number of sites. An atom's listed neighbours are only its nearest, and may leave out bonds that are over about a tenth longer. A charged defect's values depend on where its electrons go, and have the Fermi level tied to the valence band's top unless they name the conduction band. Where a strain splits either edge, dipoles and slopes take its mean, while the series takes the highest valence state and the lowest conduction one. Under biaxial strain the crystal is a film on the named plane with a free face, and under uniaxial stress a bar along the named direction with free sides, both by linear elasticity. Slopes are for the printed orientation under each equivalent plane or direction. The series takes at each sign the one that lowers the energy most, as if the defect could turn. Each charge is oriented and turned by itself, so the difference of two charges' printed slopes needn't be a level's. The values hold only for the printed form and its copies under the host's symmetry. Any form on an unlike site or along an unlike bond (basal instead of along c, or the reverse) wasn't strained, though it can lie close in energy and have slopes of the other sign.", "notes": ["At the charge +3: In the search this pair lay above its separated parts at every Fermi level, so it isn't bound, and would last only while they can't move."], "host_crystal": {"space_group": "P6_3mc", "a_b_c_Å": {"HSE06": [3.073, 3.073, 10.056], "DD-r²SCAN": [3.069, 3.069, 10.048], "r²SCAN": [3.078, 3.078, 10.077]}, "volume_per_atom_Å3": {"HSE06": 10.28, "DD-r²SCAN": 10.25, "r²SCAN": 10.33}, "bulk_modulus_GPa": {"HSE06": 232, "DD-r²SCAN": 235, "r²SCAN": 227}, "elastic_constants_in_HSE06_GPa": {"C11": 528, "C12": 115, "C13": 57, "C33": 577, "C44": 171, "C66": 207}, "band_gap_eV": {"HSE06": 3.15, "DD-r²SCAN": 3.51, "r²SCAN": 2.61}, "gap_under_pressure_meV_per_GPa": {"HSE06": 2.3, "DD-r²SCAN": 3.0, "r²SCAN": 2.3, "G₀W₀": 4.4}, "dipole_to_add_per_unit_charge_for_the_conduction_band_in_HSE06_eV": [-2.6, -2.6, 6.8, 0.0, 0.0, 0.0]}, "states": [{"charge": 3, "net_spin_μB": 0, "structure_in_HSE06": {"point_group_within_0.1_Å": "m", "in_words": "One P has 4 Si at 2.14 to 2.18 Å, and lies on a site of C, which in the perfect crystal has 4 neighbours at a mean 1.88 Å. One O has 3 Si at 1.83 to 1.93 Å, and lies 0.20 Å from a site of C, which in the perfect crystal has 4 neighbours at a mean 1.88 Å.", "nearest_atoms_Å": ["P -0.85 -0.49 -1.23", "O 0.85 0.49 1.23", "Si 0.92 0.53 -0.59", "Si 2.33 -0.53 1.93", "Si 0.71 2.28 1.93", "Si -0.86 -2.52 -0.55", "Si -2.62 0.51 -0.55", "Si -0.85 -0.49 -3.42"]}, "Bader_charges_and_volumes_in_HSE06": "P -2.11 e and 21.5 Å³; O -1.69 e and 12.9 Å³; the perfect host's C -2.86 e and 16.3 Å³; the perfect host's Si +2.86 e and 4.3 Å³", "elastic_dipole_eV": {"HSE06": [23.9, 21.2, 4.2, -0.9, -1.5, 2.3], "DD-r²SCAN": [24.4, 21.3, 4.3, -1.0, -1.7, 2.6], "r²SCAN": [24.4, 21.6, 4.4, -0.9, -1.6, 2.4]}, "relaxation_volume_Å3": {"HSE06": 11.3, "DD-r²SCAN": 11.3, "r²SCAN": 11.8}, "relaxation_volume_with_the_Fermi_level_at_the_conduction_band_Å3": {"HSE06": 12.4, "DD-r²SCAN": 12.7, "r²SCAN": 12.9}, "slopes_of_the_formation_energy": {"meV_per_%_of_biaxial_strain": {"(0 0 1)": {"HSE06": -442, "DD-r²SCAN": -449, "r²SCAN": -452}}, "meV_per_%_of_strain_under_uniaxial_stress": {"[1 0 0], [1 1 0]": {"HSE06": -191, "DD-r²SCAN": -198, "r²SCAN": -198}, "[0 1 0]": {"HSE06": -142, "DD-r²SCAN": -143, "r²SCAN": -147}}}}, {"charge": 1, "net_spin_μB": 0, "structure_in_HSE06": {"point_group_within_0.1_Å": "1", "in_words": "One O has 2 Si at 1.68 Å, and lies 0.70 Å from a site of C, which in the perfect crystal has 4 neighbours at a mean 1.88 Å. One P has 4 Si at 2.16 to 2.24 Å, and lies 0.22 Å from a site of C, which in the perfect crystal has 4 neighbours at a mean 1.88 Å. The host's other largest moves are Si by 0.57 Å.", "nearest_atoms_Å": ["O -0.44 -1.38 -0.21", "P 0.44 1.38 0.21", "Si 0.74 -2.08 0.75", "Si -0.83 -1.18 -1.84", "Si 0.59 1.53 -1.95", "Si 2.31 0.54 0.90", "Si 0.56 3.46 0.90", "Si -1.40 0.38 1.01"]}, "Bader_charges_and_volumes_in_HSE06": "O -1.71 e and 11.6 Å³; P -2.05 e and 21.7 Å³", "elastic_dipole_eV": {"HSE06": [25.8, 11.4, 19.2, 2.1, -5.9, -9.9], "DD-r²SCAN": [26.5, 11.5, 19.9, 2.2, -6.2, -10.3], "r²SCAN": [26.0, 11.5, 19.5, 2.2, -5.9, -10.0]}, "relaxation_volume_Å3": {"HSE06": 13.0, "DD-r²SCAN": 13.1, "r²SCAN": 13.4}, "relaxation_volume_with_the_Fermi_level_at_the_conduction_band_Å3": {"HSE06": 13.3, "DD-r²SCAN": 13.6, "r²SCAN": 13.8}, "slopes_of_the_formation_energy": {"meV_per_%_of_biaxial_strain": {"(0 0 1)": {"HSE06": -334, "DD-r²SCAN": -343, "r²SCAN": -341}}, "meV_per_%_of_strain_under_uniaxial_stress": {"[1 0 0]": {"HSE06": -219, "DD-r²SCAN": -227, "r²SCAN": -223}, "[1 1 0]": {"HSE06": 15, "DD-r²SCAN": 15, "r²SCAN": 10}, "[0 1 0]": {"HSE06": -192, "DD-r²SCAN": -199, "r²SCAN": -197}}}}], "levels": [{"transition": "(+3/+1)", "notes": ["These charges' lowest forms are different centres, on unlike sites, along unlike axes or with their parts exchanged. So this level and its shifts hold only if the defect can move from one to the other."], "above_the_valence_band_eV": {"HSE06": 1.26, "DD-r²SCAN": 1.4, "r²SCAN": 0.87}, "growth_of_its_distance_from_the_valence_band_meV_per_GPa": {"HSE06": 5, "DD-r²SCAN": 6, "r²SCAN": 5}, "growth_of_its_distance_from_the_conduction_band_meV_per_GPa": {"HSE06": -3, "DD-r²SCAN": -3, "r²SCAN": -3}}], "agreement_of_the_methods": "Each of the defect's volumes and slopes has 3 methods. Of the 12 that aren't close to zero, they agree on every sign, and their range is a median 3% of the largest size. They agree on the order of the charges' volumes.", "series_in_HSE06": {"hydrostatic_pressure": {"volume_change_%": [-1.5, 0.0, 1.5], "pressure_GPa": [3.6, 0.0, -3.38], "band_gap_eV": [3.153, 3.146, 3.138], "charge_+3": {"change_in_formation_energy_meV": [247, 0, -246], "the_same_at_the_conduction_band_meV": [267, 0, -270], "mean_distance_from_P_to_its_4_nearest_Si_Å": [2.141, 2.151, 2.161], "mean_distance_from_O_to_its_3_nearest_Si_Å": [1.905, 1.895, 1.891]}, "charge_+1": {"change_in_formation_energy_meV": [285, 0, -280], "the_same_at_the_conduction_band_meV": [292, 0, -288], "mean_distance_from_O_to_its_2_nearest_Si_Å": [1.678, 1.681, 1.683], "mean_distance_from_P_to_its_4_nearest_Si_Å": [2.181, 2.191, 2.201]}, "(+3/+1)_between_different_centres_above_the_valence_band_eV": [1.281, 1.262, 1.245]}, "biaxial_strain_on_(0 0 1)": {"strain_%": [-2.0, -1.0, 0.0, 1.0, 2.0], "stress_GPa": [-13.7, -6.58, 0.0, 6.06, 11.62], "volume_change_per_unit_strain": 1.8, "band_gap_eV": [2.986, 3.073, 3.146, 3.145, 3.042], "rise_of_the_valence_top_beyond_its_mean_slope_meV": [13, 3, 0, 64, 161], "charge_+3": {"change_in_formation_energy_meV": [883, 441, 0, -266, -446], "the_same_at_the_conduction_band_meV": [403, 222, 0, -269, -758], "mean_distance_from_P_to_its_4_nearest_Si_Å": [2.126, 2.138, 2.151, 2.165, 2.179], "mean_distance_from_O_to_its_3_nearest_Si_Å": [1.928, 1.923, 1.895, 1.883, 1.88]}, "charge_+1": {"change_in_formation_energy_meV": [652, 330, 0, -276, -529], "the_same_at_the_conduction_band_meV": [492, 257, 0, -277, -633], "mean_distance_from_O_to_its_2_nearest_Si_Å": [1.679, 1.68, 1.681, 1.682, 1.683], "mean_distance_from_P_to_its_4_nearest_Si_Å": [2.166, 2.179, 2.191, 2.204, 2.217]}, "(+3/+1)_between_different_centres_above_the_valence_band_eV": [1.147, 1.207, 1.262, 1.257, 1.22]}, "uniaxial_stress_along_[1 0 0]_unless_another_is_named": {"strain_%": [-1.0, 0.0, 1.0], "stress_GPa": [-5.12, 0.0, 4.87], "volume_change_per_unit_strain": 0.71, "band_gap_eV": [3.04, 3.146, 3.069], "rise_of_the_valence_top_beyond_its_mean_slope_meV": [55, 0, 50], "charge_+3": {"direction": ["[0 1 0]", null, "[1 0 0]"], "change_in_formation_energy_meV": [304, 0, -53], "the_same_at_the_conduction_band_meV": [-14, 0, -284], "mean_distance_from_P_to_its_4_nearest_Si_Å": [2.147, 2.151, 2.157], "mean_distance_from_O_to_its_3_nearest_Si_Å": [1.879, 1.895, 1.88]}, "charge_+1": {"direction": ["[1 1 0]", null, "[1 0 0]"], "change_in_formation_energy_meV": [35, 0, -175], "the_same_at_the_conduction_band_meV": [-71, 0, -252], "mean_distance_from_O_to_its_2_nearest_Si_Å": [1.679, 1.681, 1.682], "mean_distance_from_P_to_its_4_nearest_Si_Å": [2.186, 2.191, 2.197]}, "(+3/+1)_between_different_centres_above_the_valence_band_eV": [1.127, 1.262, 1.201]}}, "run_times": ["HSE06 relaxation and search for lower states of the perfect supercell, in the DFT code (160 atoms): 21 s on one H100.", "HSE06 relaxation and search for lower states, in the DFT code, 2 runs (160 atoms): 21 to 22 s each on one H200.", "HSE06 relaxations and searches for lower states under strain of the perfect supercell, in the DFT code, 5 runs (160 atoms): 33 to 60 s each on one H200.", "HSE06 relaxations and searches for lower states under strain, in the DFT code, 2 runs (160 atoms): 121 to 124 s each on one H200.", "DD-r²SCAN relaxation and search for lower states of the perfect supercell, in the DFT code (160 atoms): 26 s on one H100.", "DD-r²SCAN relaxation and search for lower states, in the DFT code, 2 runs (160 atoms): 27 s each on one H200.", "r²SCAN relaxation and search for lower states of the perfect supercell, in the DFT code (160 atoms): 89 s on 8 vCPUs (AMD EPYC).", "r²SCAN relaxation and search for lower states, in the DFT code, 2 runs (160 atoms): 96 to 206 s each on 8 vCPUs (Intel Xeon)."]}